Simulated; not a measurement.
{"material": "F-43m AlAs(110) on I-42d ZnSnAs₂(110)", "family": "junctions of semiconductors and insulators", "design": {"substrate": "ZnSnAs2", "film": "AlAs", "fit": 1}, "method": "One abrupt interface between two stoichiometric slabs in vacuum, at 0 K, with the film strained to the substrate. Indices are on the axes of each space group's standard setting. Each crystal was relaxed beforehand in r²SCAN+rVV10 in VASP. The learned potential PET-MAD ranked its faces and endings, and with D3 chose the arrangement, and but for magnetic metals and some other magnets set the film's thinning and inner displacements and each slab's far face, which DFT holds as they are. r²SCAN+rVV10 in our DFT code (PAW, 480 eV, dipole correction) relaxed up to 6 Å on each side of the interface, and the same atoms of each slab alone, for up to three pairs of endings. The values are those of the pair with the highest work of separation less the cost of its two cuts, which is the potential's less what the bare slabs gain in DFT. Band edges are those of the unstrained bulk crystals in HSE06, plus any spin–orbit shift from r²SCAN in VASP, lined up by the atoms' potentials in each slab's middle, and followed to the interface along any field there.", "check_against_measurements": {"summary": "The valence offsets were compared with published measurements on 103 pairs, whatever face was measured, and the conduction offsets on 40, many of them derived from measured gaps. They were 0.91 and 0.93 eV off (root mean square). Half of the valence offsets were within 0.38 eV, but 19 missed by over 1 eV, and the worst by 3.9 eV. Sorted afterwards, those with a face that is said to be made neutral by a partly filled plane, or with a warning of a field, did no better than predicting no change, and those with a gap of over 6 eV were about 1.2 eV off. The work and the dipole are unchecked. About a fifth of the library was added after this comparison: most of its magnets, ordered alloys and semimetals, every crystal of over 24 atoms, and those with Pr, Nd or a noble gas.", "properties": {"valence offset": {"bar": "missed, with a mean error in a change of 0.92 eV, against a bar of 0.35 and 1.76 for predicting no change", "least_change_taken_as_resolved": "0.95 eV"}, "conduction offset": {"bar": "missed, with a mean error in a change of 0.70 eV, against a bar of 0.35 and 1.42 for predicting no change", "least_change_taken_as_resolved": "0.95 eV"}}}, "known_limit": "Our DFT code often warns that a k-mesh, which is shifted off Γ, lacks the crystal's symmetry. For 107 bulk crystals with that warning, the HSE06 gaps were within 0.1 eV of VASP's. Its effect on the slabs is untested.", "warnings": ["Nothing tests how far the two crystals would react in time, or whether this interface could be grown. Other faces, endings or oxygen contents can give very different values."], "substrate": {"formula": "ZnSnAs2", "space_group": "I-42d", "lattice_lengths_A": [5.851, 5.851, 11.709], "face": "(110)", "cells_in_the_ending": 1, "outer_planes_before_relaxing": "ZnSnAs₂, ZnSnAs₂ at 2.2 Å", "on_the_relaxed_bare_face": "each element's outermost atom lies at a depth of 0.0 Å for As, 0.7 Å for Sn and 0.8 Å for Zn", "hse06_gap_eV": 0.64, "r2scan_rvv10_gap_without_spin_orbit_coupling_eV": 0.35, "spin_orbit_coupling_included": true, "bare_ionisation_energy_eV": 5.13, "bare_electron_affinity_eV": 4.48}, "film": {"formula": "AlAs", "space_group": "F-43m", "lattice_lengths_A": [5.667, 5.667, 5.667], "face": "(110)", "cells_in_the_ending": 1, "outer_planes_before_relaxing": "AlAs, AlAs at 2.0 Å", "on_the_relaxed_bare_face": "each element's outermost atom lies at a depth of 0.0 Å for As and 0.7 Å for Al", "note": "The lattice lengths are the unstrained crystal's, and the bare levels the strained film's.", "hse06_gap_eV": 1.98, "r2scan_rvv10_gap_without_spin_orbit_coupling_eV": 1.76, "spin_orbit_coupling_included": true, "bare_ionisation_energy_eV": 5.88, "bare_electron_affinity_eV": 3.9}, "fit": "2 cells of AlAs(110) on 1 of ZnSnAs₂(110), with [1-1-2] along [1-11], in 48.4 Å² and 80 atoms; the film is strained by +3.3% and +3.2% in the plane and −1.7% along its normal", "values": {"valence_offset_eV": -0.77, "conduction_offset_eV": 0.57, "work_of_separation_J_per_m2": 1.73, "shortest_distance_across_A": 2.45, "interface_dipole_eV": -0.01, "alignment": "straddling (type I), with the lower conduction edge in ZnSnAs₂ and the higher valence edge in ZnSnAs₂"}, "standard_errors": {}, "definitions": {"valence_offset_eV": "The film's valence edge less the substrate's.", "conduction_offset_eV": "The film's conduction edge less the substrate's.", "work_of_separation_J_per_m2": "The energy to part the interface into two relaxed slabs, with the film still strained.", "shortest_distance_across_A": "The shortest distance between an atom of the substrate and one of the film.", "interface_dipole_eV": "How far joining raises the film's levels against the substrate's, from where a common vacuum level puts them."}, "search": ["the learned potential PET-MAD, with D3's dispersion, relaxed 32 placings, and has a work of separation of 1.74 J/m² for this one", "ZnSnAs₂ ends, before relaxing and in one cell of its face, in ZnSnAs₂, ZnSnAs₂ at 2.2 Å", "AlAs ends, before relaxing and in one cell of its face, in AlAs, AlAs at 2.0 Å"], "other_endings": [], "bonding": "shortest distance across 2.45 Å (Al–As, the film's atom first); contacts within 1.17 times their covalent radii and 0.7 Å of both atoms' shortest: Al–As 4.1 per nm² at 2.45–2.48 Å, As–Zn 2.1 per nm² at 2.45 Å, As–Sn 2.1 per nm² at 2.64 Å", "structure": {"cell_A": [[7.169, 0.0, 0.0], [-2.394, 6.757, 0.0], [0.0, 0.0, 51.84]], "symbols": "As Zn Sn As As Zn Sn As As Zn Sn As As Zn Sn As As Zn Sn As As Zn Sn As As Zn Sn As As Zn Sn As As Zn Sn As As Zn Sn As As Zn Sn As Al As Al As Al As Al As Al As Al As Al As Al As Al As Al As Al As Al As Al As Al As Al As Al As Al As Al As", "substrate_atoms": 44, "positions_from_the_learned_potential_A": [[4.86, 4.08, 6.57], [2.67, 3.09, 7.23], [-2.02, 6.59, 7.2], [2.6, 0.79, 6.52], [1.25, 4.32, 8.75], [3.51, 0.04, 8.7], [-1.18, 3.35, 8.82], [5.87, 0.74, 8.96], [2.34, 0.76, 10.79], [-2.39, 6.75, 10.93], [2.39, 3.39, 10.91], [4.85, 4.29, 11.01], [6.03, 0.92, 12.87], [-1.2, 3.38, 12.97], [3.58, 0.0, 12.97], [1.14, 4.14, 13.07], [4.72, 4.14, 14.94], [2.39, 3.38, 15.04], [-0.0, 0.0, 15.04], [2.45, 0.92, 15.14], [1.25, 4.3, 17.01], [1.19, 6.76, 17.11], [-1.2, 3.38, 17.11], [5.92, 0.77, 17.21], [2.33, 0.77, 19.08], [-0.0, 0.0, 19.18], [2.39, 3.38, 19.18], [4.83, 4.3, 19.27], [6.03, 0.92, 21.15], [5.97, 3.38, 21.25], [3.58, 0.0, 21.25], [1.14, 4.14, 21.34], [4.72, 4.14, 23.2], [2.39, 3.38, 23.3], [0.0, 0.0, 23.31], [2.45, 0.93, 23.41], [1.26, 4.32, 25.26], [3.56, 0.02, 25.4], [-1.18, 3.37, 25.35], [5.91, 0.76, 25.47], [2.37, 0.74, 27.39], [0.01, 0.09, 27.47], [2.37, 3.33, 27.41], [4.81, 4.34, 27.49], [-0.89, 3.18, 44.67], [1.23, 4.21, 45.32], [2.34, 3.43, 43.27], [4.69, 4.3, 43.19], [5.94, 3.42, 41.21], [1.14, 4.28, 41.24], [2.34, 3.42, 39.26], [4.71, 4.29, 39.26], [5.93, 3.42, 37.29], [1.12, 4.29, 37.29], [2.34, 3.42, 35.32], [4.71, 4.29, 35.32], [5.93, 3.42, 33.36], [1.12, 4.29, 33.35], [2.37, 3.4, 31.42], [4.71, 4.29, 31.39], [5.93, 3.35, 29.46], [1.09, 4.31, 29.49], [1.49, 6.56, 44.67], [6.01, 0.83, 45.32], [7.12, 0.05, 43.27], [2.31, 0.92, 43.19], [3.55, 0.04, 41.21], [5.92, 0.9, 41.24], [7.13, 0.04, 39.26], [2.32, 0.91, 39.26], [3.54, 0.04, 37.29], [5.9, 0.91, 37.29], [7.13, 0.04, 35.32], [2.32, 0.91, 35.32], [3.54, 0.05, 33.35], [5.9, 0.91, 33.35], [7.11, 0.05, 31.38], [2.31, 0.9, 31.38], [3.58, 0.08, 29.42], [5.92, 0.88, 29.4]], "relaxed_positions_A": [[4.86, 4.08, 6.57], [2.67, 3.09, 7.23], [-2.02, 6.59, 7.2], [2.6, 0.79, 6.52], [1.25, 4.32, 8.75], [3.51, 0.04, 8.7], [-1.18, 3.35, 8.82], [5.87, 0.74, 8.96], [2.34, 0.76, 10.79], [-2.39, 6.75, 10.93], [2.39, 3.39, 10.91], [4.85, 4.29, 11.01], [6.03, 0.92, 12.87], [-1.2, 3.38, 12.97], [3.58, 0.0, 12.97], [1.14, 4.14, 13.07], [4.72, 4.14, 14.94], [2.39, 3.38, 15.04], [0.0, 0.0, 15.04], [2.45, 0.92, 15.14], [1.25, 4.3, 17.01], [1.19, 6.76, 17.11], [-1.2, 3.38, 17.11], [5.92, 0.77, 17.21], [2.33, 0.77, 19.08], [0.0, 0.0, 19.18], [2.39, 3.38, 19.18], [4.83, 4.3, 19.27], [6.03, 0.92, 21.15], [5.97, 3.38, 21.25], [3.58, 0.0, 21.25], [1.14, 4.14, 21.34], [4.72, 4.15, 23.21], [2.39, 3.37, 23.3], [0.0, 0.01, 23.31], [2.45, 0.92, 23.41], [1.26, 4.32, 25.26], [3.56, 0.02, 25.4], [-1.18, 3.37, 25.35], [5.91, 0.76, 25.47], [2.37, 0.73, 27.4], [0.01, 0.1, 27.47], [2.37, 3.33, 27.41], [4.81, 4.35, 27.49], [-0.9, 3.18, 44.69], [1.23, 4.21, 45.35], [2.34, 3.43, 43.29], [4.69, 4.29, 43.21], [5.94, 3.42, 41.23], [1.14, 4.27, 41.26], [2.34, 3.42, 39.28], [4.7, 4.29, 39.28], [5.93, 3.42, 37.31], [1.12, 4.29, 37.31], [2.34, 3.42, 35.34], [4.7, 4.29, 35.34], [5.93, 3.42, 33.37], [1.12, 4.29, 33.37], [2.36, 3.4, 31.43], [4.71, 4.29, 31.4], [5.93, 3.35, 29.46], [1.09, 4.31, 29.5], [1.49, 6.55, 44.69], [6.01, 0.83, 45.35], [7.12, 0.05, 43.29], [2.31, 0.91, 43.21], [3.55, 0.04, 41.23], [5.92, 0.89, 41.26], [7.12, 0.04, 39.28], [2.32, 0.91, 39.28], [3.54, 0.04, 37.31], [5.9, 0.91, 37.31], [7.12, 0.04, 35.34], [2.32, 0.91, 35.34], [3.54, 0.05, 33.37], [5.9, 0.9, 33.37], [7.12, 0.05, 31.39], [2.31, 0.9, 31.4], [3.58, 0.08, 29.43], [5.92, 0.88, 29.42]], "largest_force_eV_per_A": 0.012}, "run_times": ["structure search with the learned potential PET-MAD and D3 (80 atoms): 100 s on 16 vCPUs (Intel Xeon).", "r²SCAN+rVV10 potentials and edges of a bulk crystal in our DFT code, 2 runs (2 to 8 atoms): 4 to 6 s each on 16 vCPUs (AMD EPYC).", "HSE06 band edges of a bulk crystal in our DFT code, 2 runs (2 to 8 atoms): 6 to 9 s each on 16 vCPUs (AMD EPYC).", "r²SCAN+rVV10 relaxation of a slab in our DFT code, 3 runs (36 to 80 atoms): 44 to 242 s each on 16 vCPUs (AMD EPYC).", "r²SCAN+rVV10 single point of a slab in our DFT code, 3 runs (36 to 80 atoms): 36 to 98 s each on 16 vCPUs (AMD EPYC, Intel Xeon)."]}